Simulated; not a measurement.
{"property": "how strain changes a point defect's energies", "host": "In0.5Ga0.5As ordered in (001) planes", "formula": "InGaAs2", "defect": "a vacancy of As paired with an interstitial H", "symbol": "v_As–H_i", "method": "Plane-wave PAW DFT, in a supercell of 256 sites with one k-point away from Γ, Gaussian smearing of 0.01 eV and no symmetry, at 0 K and without vibrations, dispersion or spin–orbit coupling. Each charge starts from its own lowest site, structure and spin, which a search of many sites, rebonded shapes and random moves had found in r²SCAN and HSE06, without strain and with an older build. HSE06 relaxed the atoms to 0.005 eV/Å without strain, and to 0.01 at each strain of the series. DD-r²SCAN and r²SCAN each moved the atoms again, without strain. Each method has its own lattice and elastic constants, and its cutoff's middle is 510 eV in HSE06, 570 eV in DD-r²SCAN and 570 eV in r²SCAN. DD-r²SCAN is a dielectric-dependent global hybrid on r²SCAN, whose 8.0% of exact exchange is the inverse of r²SCAN's optical permittivity. Each relaxed cell was searched for lower electronic states. A strained one starts from the unstrained structure and magnetic order, so another form may come lower under strain. Dipoles come from the stress less the perfect supercell's, averaged over the defect's own symmetry. Charged formation energies have Kumagai and Oba's correction, with r²SCAN's static permittivity and its slope in the strain. Their dipoles take the band edge's own slope, in place of the program's estimated offset.", "known_error": "Against measurements, and as a share of their mean size, HSE06 missed the volumes of 12 dopants in Si, Ge, GaAs and diamond by 20% on average, the pressure shifts of 16 levels in Si, Ge, GaAs and InP by 19%, and the traceless dipoles of 6 defects in Si and diamond by 26%, with every clear sign right. Most of those levels' shifts are largely the band's own. No other host was checked, and so no oxide or nitride.", "definitions": "Strain and stress are positive in tension. The conventional cell's a lies along x and its b in the plane of x and y, and tensors are listed as xx, yy, zz, yz, xz and xy. The elastic dipole is minus the formation energy's slope in the strain, with the atoms' chemical potentials fixed. The relaxation volume is that energy's slope in the pressure, where 1 Å³ is 6.24 meV/GPa. It's the crystal's change of volume at a fixed number of sites. An atom's listed neighbours are only its nearest, and may leave out bonds that are over about a tenth longer. So these volumes and the series leave out the new site that a vacancy's atom may take elsewhere, which its formation volume and enthalpy would include. This ordered cell's [1 0 0] is zinc blende's [1 1 0]. A charged defect's values depend on where its electrons go, and have the Fermi level tied to the valence band's top unless they name the conduction band. Where a strain splits either edge, dipoles and slopes take its mean, while the series takes the highest valence state and the lowest conduction one. Under biaxial strain the crystal is a film on the named plane with a free face, and under uniaxial stress a bar along the named direction with free sides, both by linear elasticity. Slopes are for the printed orientation under each equivalent plane or direction. The series takes at each sign the one that lowers the energy most, as if the defect could turn. Each charge is oriented and turned by itself, so the difference of two charges' printed slopes needn't be a level's. The values hold only for the printed form and its copies under the host's symmetry. Any form on an unlike site or along an unlike bond wasn't strained, though it can lie close in energy and have slopes of the other sign.", "notes": [], "host_crystal": {"space_group": "P-4m2", "a_b_c_Å": {"HSE06": [4.16, 4.16, 5.926], "DD-r²SCAN": [4.145, 4.145, 5.91], "r²SCAN": [4.153, 4.153, 5.922]}, "volume_per_atom_Å3": {"HSE06": 25.64, "DD-r²SCAN": 25.38, "r²SCAN": 25.54}, "bulk_modulus_GPa": {"HSE06": 64, "DD-r²SCAN": 66, "r²SCAN": 64}, "elastic_constants_in_HSE06_GPa": {"C11": 119, "C12": 24, "C13": 47, "C33": 100, "C44": 47, "C66": 25}, "band_gap_eV": {"HSE06": 0.61, "DD-r²SCAN": 0.67, "r²SCAN": 0.3}, "gap_under_pressure_meV_per_GPa": {"HSE06": 103.5, "DD-r²SCAN": 99.6, "r²SCAN": 96.0}, "dipole_to_add_per_unit_charge_for_the_conduction_band_in_HSE06_eV": [5.8, 5.8, 8.3, 0.0, 0.0, 0.0]}, "states": [{"charge": 2, "net_spin_μB": 0, "structure_in_HSE06": {"point_group_within_0.04_Å": "mm2", "in_words": "One H has 2 In at 2.02 Å, and lies 1.05 Å from a site of As, which in the perfect crystal has 4 neighbours at a mean 2.56 Å. The host's other largest moves are Ga by 0.61 Å and Ga by 0.61 Å.", "nearest_atoms_Å": ["H 0.00 0.00 0.00", "In 1.91 0.00 0.65", "In -1.92 0.00 0.65", "Ga 0.00 -2.60 -2.74", "Ga 0.00 2.60 -2.74"]}, "Bader_charges_and_volumes_in_HSE06": "H -0.45 e and 13.9 Å³; the perfect host's As -0.83 e and 31.3 Å³; the perfect host's Ga +0.82 e and 17.1 Å³; the perfect host's In +0.84 e and 22.8 Å³", "elastic_dipole_eV": {"HSE06": [-1.7, 11.3, 1.4, 0.0, 0.0, 0.0], "DD-r²SCAN": [-2.0, 10.9, 1.0, 0.0, 0.0, 0.0], "r²SCAN": [-1.8, 10.7, 1.1, 0.0, 0.0, 0.0]}, "relaxation_volume_Å3": {"HSE06": 9.3, "DD-r²SCAN": 8.1, "r²SCAN": 8.5}, "relaxation_volume_with_the_Fermi_level_at_the_conduction_band_Å3": {"HSE06": 42.5, "DD-r²SCAN": 40.1, "r²SCAN": 39.3}, "slopes_of_the_formation_energy": {"meV_per_%_of_biaxial_strain": {"(0 0 1)": {"HSE06": -82, "DD-r²SCAN": -80, "r²SCAN": -79}}, "meV_per_%_of_strain_under_uniaxial_stress": {"[1 0 0]": {"HSE06": 26, "DD-r²SCAN": 26, "r²SCAN": 25}, "[0 1 0]": {"HSE06": -107, "DD-r²SCAN": -105, "r²SCAN": -103}}}}, {"charge": 0, "net_spin_μB": 0, "structure_in_HSE06": {"point_group_within_0.04_Å": "m", "in_words": "One H has 1 Ga at 1.57 Å, and lies 1.09 Å from a site of As, which in the perfect crystal has 4 neighbours at a mean 2.56 Å. The host's other largest moves are In by 0.59 Å, In by 0.59 Å, Ga by 0.53 Å and As by 0.34 Å.", "nearest_atoms_Å": ["H 0.00 0.00 0.00", "Ga 0.00 -1.29 -0.88", "In 1.49 0.98 2.17", "In -1.50 0.98 2.17", "Ga 0.00 3.46 -1.06", "As 3.83 0.92 0.65"]}, "Bader_charges_and_volumes_in_HSE06": "H -0.43 e and 11.3 Å³", "elastic_dipole_eV": {"HSE06": [-13.2, 2.7, -0.4, 2.8, 0.0, 0.0], "DD-r²SCAN": [-13.6, 2.4, -0.8, 3.0, 0.0, 0.0], "r²SCAN": [-13.3, 2.4, -0.9, 2.9, 0.0, 0.0]}, "relaxation_volume_Å3": {"HSE06": -9.2, "DD-r²SCAN": -9.8, "r²SCAN": -10.1}, "slopes_of_the_formation_energy": {"meV_per_%_of_biaxial_strain": {"(0 0 1)": {"HSE06": 101, "DD-r²SCAN": 104, "r²SCAN": 100}}, "meV_per_%_of_strain_under_uniaxial_stress": {"[1 0 0]": {"HSE06": 131, "DD-r²SCAN": 133, "r²SCAN": 129}, "[0 1 0]": {"HSE06": -32, "DD-r²SCAN": -30, "r²SCAN": -30}}}}], "levels": [{"transition": "(+2/0)", "above_the_valence_band_eV": {"HSE06": 0.34, "DD-r²SCAN": 0.27, "r²SCAN": 0.1}, "growth_of_its_distance_from_the_valence_band_meV_per_GPa": {"HSE06": -58, "DD-r²SCAN": -56, "r²SCAN": -58}, "growth_of_its_distance_from_the_conduction_band_meV_per_GPa": {"HSE06": 161, "DD-r²SCAN": 156, "r²SCAN": 154}}], "agreement_of_the_methods": "Each of the defect's volumes and slopes has 3 methods. Of the 11 that aren't close to zero, they agree on every sign, and their range is a median 5% of the largest size. They agree on the order of the charges' volumes.", "series_in_HSE06": {"hydrostatic_pressure": {"volume_change_%": [-1.5, 0.0, 1.5], "pressure_GPa": [1.0, 0.0, -0.92], "band_gap_eV": [0.708, 0.608, 0.509], "charge_+2": {"change_in_formation_energy_meV": [52, 0, -57], "the_same_at_the_conduction_band_meV": [251, 0, -256], "mean_distance_from_H_to_its_2_nearest_In_Å": [2.009, 2.02, 2.031]}, "charge_0": {"change_in_formation_energy_meV": [-62, 0, 49], "mean_distance_from_H_to_its_1_nearest_Ga_Å": [1.564, 1.566, 1.567]}, "(+2/0)_above_the_valence_band_eV": [0.288, 0.398]}, "biaxial_strain_on_(0 0 1)": {"strain_%": [-2.0, -1.0, 0.0, 1.0, 2.0], "stress_GPa": [-2.12, -1.02, 0.0, 0.96, 1.85], "volume_change_per_unit_strain": 1.05, "band_gap_eV": [0.675, 0.645, 0.608, 0.566, 0.484], "rise_of_the_valence_top_beyond_its_mean_slope_meV": [5, 0, 0, 3, 44], "what_spin–orbit_coupling_would_add_to_that_rise_meV": [0, 0, 0, 0, -11], "charge_+2": {"change_in_formation_energy_meV": [143, 76, 0, -84, -103], "the_same_at_the_conduction_band_meV": [277, 149, 0, -168, -351], "mean_distance_from_H_to_its_2_nearest_In_Å": [1.99, 2.004, 2.02, 2.036, 2.052]}, "charge_0": {"change_in_formation_energy_meV": [-252, -113, 0, 90, 161], "mean_distance_from_H_to_its_1_nearest_Ga_Å": [1.569, 1.566, 1.566, 1.566, 1.567]}}, "uniaxial_stress_along_[1 0 0]_unless_another_is_named": {"strain_%": [-1.0, 0.0, 1.0], "stress_GPa": [-0.99, 0.0, 0.95], "volume_change_per_unit_strain": 0.52, "band_gap_eV": [0.587, 0.608, 0.552], "rise_of_the_valence_top_beyond_its_mean_slope_meV": [39, 0, 37], "what_spin–orbit_coupling_would_add_to_that_rise_meV": [-29, 0, -25], "charge_+2": {"direction": ["[1 0 0]", null, "[0 1 0]"], "change_in_formation_energy_meV": [49, 0, -38], "the_same_at_the_conduction_band_meV": [7, 0, -150], "mean_distance_from_H_to_its_2_nearest_In_Å": [2.005, 2.02, 2.019]}, "charge_0": {"direction": ["[1 0 0]", null, "[0 1 0]"], "change_in_formation_energy_meV": [-134, 0, -40], "mean_distance_from_H_to_its_1_nearest_Ga_Å": [1.566, 1.566, 1.566]}}}, "run_times": ["HSE06 relaxation and search for lower states of the perfect supercell, in the DFT code (256 atoms): 148 s on one H200.", "HSE06 relaxation and search for lower states, in the DFT code (256 atoms): 164 s on one H100.", "HSE06 relaxations and searches for lower states under strain of the perfect supercell, in the DFT code, 4 runs (256 atoms): 276 to 542 s each on one H200.", "HSE06 relaxations and searches for lower states under strain, in the DFT code (256 atoms): 1,141 s on one H200.", "HSE06 relaxation and search for lower states, in the DFT code (256 atoms): 154 s on one H200.", "HSE06 relaxations and searches for lower states under strain, in the DFT code (256 atoms): 1,291 s on one H100.", "DD-r²SCAN relaxation and search for lower states of the perfect supercell, in the DFT code (256 atoms): 181 s on one H200.", "DD-r²SCAN relaxation and search for lower states, in the DFT code (256 atoms): 197 s on one H200.", "DD-r²SCAN relaxation and search for lower states, in the DFT code (256 atoms): 235 s on one H100.", "r²SCAN relaxation and search for lower states of the perfect supercell, in the DFT code (256 atoms): 407 s on 32 vCPUs (AMD EPYC).", "r²SCAN relaxation and search for lower states, in the DFT code, 2 runs (256 atoms): 428 to 445 s each on 32 vCPUs (AMD EPYC)."]}